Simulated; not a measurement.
{"material": "P-3m1 BaMg₂Sb₂(10-11) on C2/m As₂Te₃(001)", "family": "junctions of semiconductors and insulators", "design": {"substrate": "As2Te3", "film": "BaMg2Sb2", "fit": 1}, "method": "One abrupt interface between two stoichiometric slabs in vacuum, at 0 K, with the film strained to the substrate. Indices are on the axes of each space group's standard setting. Each crystal was relaxed beforehand in r²SCAN+rVV10 in VASP. The learned potential PET-MAD ranked its faces and endings, and with D3 chose the arrangement, and but for magnetic metals and some other magnets set the film's thinning and inner displacements and each slab's far face, which DFT holds as they are. r²SCAN+rVV10 in our DFT code (PAW, 480 eV, dipole correction) relaxed up to 6 Å on each side of the interface, and the same atoms of each slab alone, for up to three pairs of endings. The values are those of the pair with the highest work of separation less the cost of its two cuts, which is the potential's less what the bare slabs gain in DFT. Band edges are those of the unstrained bulk crystals in HSE06, plus any spin–orbit shift from r²SCAN in VASP, lined up by the atoms' potentials in each slab's middle, and followed to the interface along any field there.", "check_against_measurements": {"summary": "The valence offsets were compared with published measurements on 103 pairs, whatever face was measured, and the conduction offsets on 40, many of them derived from measured gaps. They were 0.91 and 0.93 eV off (root mean square). Half of the valence offsets were within 0.38 eV, but 19 missed by over 1 eV, and the worst by 3.9 eV. Sorted afterwards, those with a face that is said to be made neutral by a partly filled plane, or with a warning of a field, did no better than predicting no change, and those with a gap of over 6 eV were about 1.2 eV off. The work and the dipole are unchecked. About a fifth of the library was added after this comparison: most of its magnets, ordered alloys and semimetals, every crystal of over 24 atoms, and those with Pr, Nd or a noble gas.", "properties": {"valence offset": {"bar": "missed, with a mean error in a change of 0.92 eV, against a bar of 0.35 and 1.76 for predicting no change", "least_change_taken_as_resolved": "0.95 eV"}, "conduction offset": {"bar": "missed, with a mean error in a change of 0.70 eV, against a bar of 0.35 and 1.42 for predicting no change", "least_change_taken_as_resolved": "0.95 eV"}}}, "known_limit": "Our DFT code often warns that a k-mesh, which is shifted off Γ, lacks the crystal's symmetry. For 107 bulk crystals with that warning, the HSE06 gaps were within 0.1 eV of VASP's. Its effect on the slabs is untested.", "warnings": ["Spin–orbit coupling may close or invert As₂Te₃'s gap, which these edges don't allow for, so they may be out by a few tenths of an eV.", "Nothing tests how far the two crystals would react in time, or whether this interface could be grown. Other faces, endings or oxygen contents can give very different values."], "substrate": {"formula": "As2Te3", "space_group": "C2/m", "lattice_lengths_A": [14.653, 4.022, 10.022], "face": "(001)", "cells_in_the_ending": 1, "outer_planes_before_relaxing": "As, Te at 1.0 Å, Te at 1.5 Å, As at 3.0 Å", "on_the_relaxed_bare_face": "each element's outermost atom lies at a depth of 0.0 Å for As and 0.8 Å for Te", "hse06_gap_eV": 0.67, "r2scan_rvv10_gap_without_spin_orbit_coupling_eV": 0.57, "spin_orbit_coupling_included": true, "bare_ionisation_energy_eV": 4.9, "bare_electron_affinity_eV": 4.23}, "film": {"formula": "BaMg2Sb2", "space_group": "P-3m1", "lattice_lengths_A": [4.776, 4.776, 8.149], "face": "(10-11)", "cells_in_the_ending": 1, "outer_planes_before_relaxing": "Mg, BaSb at 1.0 Å, Sb at 1.3 Å, Mg at 2.1 Å", "on_the_relaxed_bare_face": "each element's outermost atom lies at a depth of 0.0 Å for Mg, 0.3 Å for Sb and 0.6 Å for Ba", "note": "The lattice lengths are the unstrained crystal's, and the bare levels the strained film's.", "hse06_gap_eV": 1.17, "r2scan_rvv10_gap_without_spin_orbit_coupling_eV": 1.16, "spin_orbit_coupling_included": true, "bare_ionisation_energy_eV": 3.9, "bare_electron_affinity_eV": 2.74}, "fit": "2 cells of BaMg₂Sb₂(10-11) on 3 of As₂Te₃(001), with [1-210] along [1-30], in 88.4 Å² and 150 atoms; the film is strained by +4.0% and −2.6% in the plane and +0.0% along its normal", "values": {"valence_offset_eV": 0.41, "conduction_offset_eV": 0.91, "work_of_separation_J_per_m2": 0.5, "shortest_distance_across_A": 2.9, "interface_dipole_eV": -0.59, "alignment": "staggered (type II), with the lower conduction edge in As₂Te₃ and the higher valence edge in BaMg₂Sb₂"}, "standard_errors": {}, "definitions": {"valence_offset_eV": "The film's valence edge less the substrate's.", "conduction_offset_eV": "The film's conduction edge less the substrate's.", "work_of_separation_J_per_m2": "The energy to part the interface into two relaxed slabs, with the film still strained.", "shortest_distance_across_A": "The shortest distance between an atom of the substrate and one of the film.", "interface_dipole_eV": "How far joining raises the film's levels against the substrate's, from where a common vacuum level puts them."}, "search": ["the learned potential PET-MAD, with D3's dispersion, relaxed 32 placings, and has a work of separation of 0.56 J/m² for this one", "As₂Te₃ ends, before relaxing and in one cell of its face, in As, Te at 1.0 Å, Te at 1.5 Å, As at 3.0 Å", "BaMg₂Sb₂ ends, before relaxing and in one cell of its face, in Mg, BaSb at 1.0 Å, Sb at 1.3 Å, Mg at 2.1 Å"], "other_endings": [], "bonding": "shortest distance across 2.90 Å (Mg–Te, the film's atom first); contacts within 1.17 times their covalent radii and 0.7 Å of both atoms' shortest: Mg–Te 2.3 per nm² at 2.90–3.18 Å, Mg–As 2.3 per nm² at 2.92–3.02 Å, Ba–As 3.4 per nm² at 3.40–3.58 Å, Ba–Te 2.3 per nm² at 4.01–4.03 Å", "structure": {"cell_A": [[-6.032, -7.327, 0.0], [6.032, -7.327, 0.0], [0.0, 0.0, 64.0]], "symbols": "As Te Te As Te Te As Te Te As As Te Te As Te Te As Te Te As As Te Te As Te Te As Te Te As As Te Te As Te Te As Te Te As As Te Te As Te Te As Te Te As As Te Te As Te Te As Te Te As As Te Te As Te Te As Te Te As As Te Te As Te Te As Te Te As As Te Te As Te Te As Te Te As Mg Sb Ba Sb Mg Mg Sb Ba Sb Mg Mg Sb Ba Sb Mg Mg Sb Ba Sb Mg Mg Sb Ba Sb Mg Mg Sb Ba Sb Mg Mg Sb Ba Sb Mg Mg Sb Ba Sb Mg Mg Sb Ba Sb Mg Mg Sb Ba Sb Mg Mg Sb Ba Sb Mg Mg Sb Ba Sb Mg", "substrate_atoms": 90, "positions_from_the_learned_potential_A": [[0.01, -0.35, 6.87], [-2.01, -5.22, 7.72], [4.04, -8.75, 8.31], [-0.0, -6.03, 9.69], [0.0, -3.52, 10.79], [-2.01, -7.03, 11.44], [-2.01, -4.5, 12.54], [4.02, -9.21, 14.0], [0.0, -5.41, 14.47], [0.0, -2.97, 15.5], [-2.01, -6.78, 16.75], [-2.01, -4.35, 17.78], [4.02, -7.87, 18.25], [0.0, -5.25, 19.71], [0.0, -2.72, 20.79], [-2.01, -6.23, 21.44], [-2.01, -3.69, 22.53], [4.02, -8.4, 23.99], [0.0, -4.6, 24.46], [0.0, -2.16, 25.49], [-2.01, -5.97, 26.74], [-2.01, -3.54, 27.77], [0.0, -7.06, 28.24], [0.0, -4.44, 29.7], [-0.01, -1.93, 30.83], [-2.0, -5.39, 31.47], [-1.98, -2.92, 32.54], [4.04, -7.47, 34.22], [0.05, -3.83, 34.49], [0.2, -1.36, 35.28], [-2.0, -7.68, 6.87], [2.01, -5.22, 7.72], [-4.01, -8.75, 8.31], [4.02, -6.03, 9.69], [-2.01, -10.85, 10.79], [2.01, -7.03, 11.44], [2.01, -4.5, 12.54], [-4.02, -9.21, 14.0], [4.02, -5.41, 14.47], [-2.01, -10.3, 15.5], [2.01, -6.78, 16.75], [2.01, -4.35, 17.78], [-4.02, -7.87, 18.25], [4.02, -5.25, 19.71], [-2.01, -10.05, 20.79], [2.01, -6.23, 21.44], [2.01, -3.69, 22.53], [-4.02, -8.4, 23.99], [-2.01, -11.92, 24.46], [-2.01, -9.49, 25.49], [2.01, -5.97, 26.74], [2.01, -3.54, 27.77], [4.02, -7.06, 28.24], [-2.01, -11.77, 29.7], [-2.02, -9.25, 30.8], [2.03, -5.48, 31.43], [2.05, -2.97, 32.54], [-4.03, -7.53, 33.7], [-2.06, -11.06, 34.59], [-2.15, -8.6, 35.38], [2.03, -7.68, 6.87], [0.0, -12.55, 7.72], [0.01, -8.75, 8.31], [-4.03, -6.03, 9.69], [2.01, -10.85, 10.79], [-0.0, -14.36, 11.44], [-0.0, -11.83, 12.54], [-0.0, -9.21, 14.0], [-4.02, -5.41, 14.47], [2.01, -10.3, 15.5], [-0.0, -14.11, 16.75], [0.0, -11.68, 17.78], [0.0, -7.87, 18.25], [-4.02, -5.25, 19.71], [2.01, -10.05, 20.79], [0.0, -13.55, 21.44], [-0.0, -11.02, 22.53], [-0.0, -8.4, 23.99], [2.01, -11.92, 24.46], [2.01, -9.49, 25.49], [-0.0, -13.3, 26.74], [0.0, -10.87, 27.77], [-4.02, -7.06, 28.24], [2.01, -11.77, 29.7], [2.0, -9.25, 30.85], [-0.04, -12.72, 31.48], [-0.04, -10.25, 32.59], [-0.01, -7.47, 34.14], [1.97, -11.08, 34.52], [1.97, -8.63, 35.56], [-0.79, -12.29, 57.13], [2.62, -5.92, 56.77], [1.96, -2.55, 56.53], [-4.68, -6.53, 56.3], [4.79, -7.53, 55.39], [2.22, -5.68, 53.91], [-3.46, -10.3, 53.1], [-4.1, -6.9, 52.83], [4.32, -7.18, 52.59], [-1.35, -11.81, 51.76], [2.17, -2.7, 50.22], [-3.5, -7.33, 49.39], [4.92, -7.61, 49.14], [-1.75, -11.55, 48.91], [1.63, -5.19, 48.07], [-3.9, -7.07, 46.54], [-0.52, -0.71, 45.7], [-1.15, -11.98, 45.46], [1.23, -4.93, 45.22], [1.6, -2.23, 44.38], [5.11, -7.78, 42.85], [-0.55, -12.4, 42.01], [1.82, -5.36, 41.73], [1.21, -1.96, 41.55], [-4.45, -6.58, 40.73], [-0.97, -12.12, 39.17], [2.44, -5.75, 38.3], [1.82, -2.42, 38.03], [-4.85, -6.36, 37.95], [4.57, -7.24, 37.22], [2.23, -8.63, 57.13], [-0.4, -9.59, 56.77], [-1.05, -6.21, 56.53], [-1.66, -2.86, 56.3], [1.77, -11.2, 55.39], [-0.79, -9.35, 53.91], [-0.45, -6.63, 53.1], [-1.08, -3.24, 52.83], [1.3, -10.84, 52.59], [1.67, -8.15, 51.76], [-0.85, -6.36, 50.22], [-0.48, -3.67, 49.39], [1.9, -11.27, 49.14], [1.27, -7.89, 48.91], [-1.38, -8.85, 48.07], [-0.88, -3.41, 46.54], [-3.53, -4.37, 45.7], [1.86, -8.32, 45.46], [-1.78, -8.59, 45.22], [-1.42, -5.89, 44.38], [2.1, -11.44, 42.85], [2.46, -8.74, 42.01], [-1.18, -9.0, 41.73], [-1.8, -5.63, 41.5], [-1.43, -2.93, 40.75], [2.08, -8.4, 39.2], [-0.52, -9.4, 38.3], [-1.1, -6.01, 37.57], [-1.82, -2.65, 37.95], [1.6, -11.04, 37.39]], "relaxed_positions_A": [[0.01, -0.35, 6.87], [-2.01, -5.22, 7.72], [4.04, -8.75, 8.31], [-0.0, -6.03, 9.69], [0.0, -3.52, 10.79], [-2.01, -7.03, 11.44], [-2.01, -4.5, 12.54], [4.02, -9.21, 14.0], [0.0, -5.41, 14.47], [0.0, -2.97, 15.5], [-2.01, -6.78, 16.75], [-2.01, -4.35, 17.78], [4.02, -7.87, 18.25], [0.0, -5.25, 19.71], [0.0, -2.72, 20.79], [-2.01, -6.23, 21.44], [-2.01, -3.69, 22.53], [4.02, -8.4, 23.99], [0.0, -4.6, 24.46], [0.0, -2.16, 25.49], [-2.01, -5.97, 26.74], [-2.01, -3.54, 27.77], [0.0, -7.06, 28.24], [0.0, -4.44, 29.7], [-0.0, -1.94, 30.81], [-2.0, -5.41, 31.44], [-1.96, -2.93, 32.51], [4.03, -7.51, 34.09], [0.05, -3.85, 34.48], [0.13, -1.35, 35.24], [-2.0, -7.68, 6.87], [2.01, -5.22, 7.72], [-4.01, -8.75, 8.31], [4.02, -6.03, 9.69], [-2.01, -10.85, 10.79], [2.01, -7.03, 11.44], [2.01, -4.5, 12.54], [-4.02, -9.21, 14.0], [4.02, -5.41, 14.47], [-2.01, -10.3, 15.5], [2.01, -6.78, 16.75], [2.01, -4.35, 17.78], [-4.02, -7.87, 18.25], [4.02, -5.25, 19.71], [-2.01, -10.05, 20.79], [2.01, -6.23, 21.44], [2.01, -3.69, 22.53], [-4.02, -8.4, 23.99], [-2.01, -11.92, 24.46], [-2.01, -9.49, 25.49], [2.01, -5.97, 26.74], [2.01, -3.54, 27.77], [4.02, -7.06, 28.24], [-2.01, -11.77, 29.7], [-2.02, -9.26, 30.79], [2.03, -5.46, 31.4], [2.07, -2.94, 32.56], [-4.02, -7.57, 33.68], [-2.03, -11.07, 34.6], [-2.0, -8.62, 35.44], [2.03, -7.68, 6.87], [0.0, -12.55, 7.72], [0.01, -8.75, 8.31], [-4.03, -6.03, 9.69], [2.01, -10.85, 10.79], [-0.0, -14.36, 11.44], [0.0, -11.83, 12.54], [0.0, -9.21, 14.0], [-4.02, -5.41, 14.47], [2.01, -10.3, 15.5], [0.0, -14.11, 16.75], [0.0, -11.68, 17.78], [0.0, -7.87, 18.25], [-4.02, -5.25, 19.71], [2.01, -10.05, 20.79], [0.0, -13.55, 21.44], [0.0, -11.02, 22.53], [0.0, -8.4, 23.99], [2.01, -11.92, 24.46], [2.01, -9.49, 25.49], [0.0, -13.3, 26.74], [0.0, -10.87, 27.77], [-4.02, -7.06, 28.24], [2.01, -11.77, 29.7], [2.01, -9.27, 30.85], [-0.03, -12.72, 31.46], [-0.02, -10.25, 32.57], [0.03, -7.52, 34.09], [1.99, -11.12, 34.51], [2.04, -8.68, 35.57], [-0.79, -12.29, 57.09], [2.62, -5.92, 56.74], [1.96, -2.55, 56.5], [-4.68, -6.53, 56.27], [4.79, -7.53, 55.36], [2.22, -5.68, 53.88], [-3.46, -10.3, 53.06], [-4.1, -6.9, 52.8], [4.32, -7.18, 52.56], [-1.35, -11.81, 51.72], [2.17, -2.7, 50.19], [-3.5, -7.33, 49.35], [4.92, -7.61, 49.11], [-1.75, -11.55, 48.87], [1.63, -5.19, 48.03], [-3.9, -7.07, 46.5], [-0.52, -0.71, 45.66], [-1.15, -11.98, 45.42], [1.23, -4.93, 45.18], [1.6, -2.23, 44.35], [5.11, -7.77, 42.81], [-0.55, -12.4, 41.98], [1.82, -5.35, 41.71], [1.22, -1.97, 41.49], [-4.44, -6.59, 40.7], [-1.0, -12.13, 39.16], [2.42, -5.75, 38.24], [1.79, -2.41, 38.0], [-4.86, -6.38, 37.91], [4.57, -7.22, 37.21], [2.23, -8.63, 57.09], [-0.4, -9.59, 56.74], [-1.05, -6.21, 56.5], [-1.66, -2.86, 56.27], [1.77, -11.2, 55.36], [-0.79, -9.35, 53.88], [-0.45, -6.63, 53.06], [-1.08, -3.24, 52.8], [1.3, -10.84, 52.56], [1.67, -8.14, 51.72], [-0.85, -6.36, 50.19], [-0.48, -3.66, 49.35], [1.9, -11.27, 49.11], [1.27, -7.89, 48.87], [-1.38, -8.85, 48.03], [-0.88, -3.41, 46.5], [-3.53, -4.37, 45.66], [1.86, -8.31, 45.42], [-1.78, -8.59, 45.18], [-1.42, -5.89, 44.35], [2.1, -11.44, 42.81], [2.46, -8.74, 41.98], [-1.18, -9.0, 41.72], [-1.8, -5.63, 41.44], [-1.43, -2.92, 40.73], [2.08, -8.38, 39.17], [-0.53, -9.4, 38.24], [-1.14, -6.01, 37.64], [-1.85, -2.63, 37.89], [1.59, -11.07, 37.38]], "largest_force_eV_per_A": 0.031}, "run_times": ["structure search with the learned potential PET-MAD and D3 (150 atoms): 189 s on 16 vCPUs (AMD EPYC).", "r²SCAN+rVV10 potentials and edges of a bulk crystal in our DFT code, 2 runs (5 to 10 atoms): 6 s each on 16 vCPUs (AMD EPYC).", "HSE06 band edges of a bulk crystal in our DFT code, 2 runs (5 to 10 atoms): 8 to 19 s each on 16 vCPUs (AMD EPYC).", "r²SCAN+rVV10 relaxation of a slab in our DFT code, 3 runs (60 to 150 atoms): 73 to 790 s each on 16 vCPUs (Intel Xeon).", "r²SCAN+rVV10 single point of a slab in our DFT code, 3 runs (60 to 150 atoms): 30 to 131 s each on 16 vCPUs (AMD EPYC, Intel Xeon)."]}